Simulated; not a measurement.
{"series": "Wet etching by HF₂⁻ with NH₄⁺, with 3 further water molecules: SiH–SiH₃, with SiH₃ or OSiH₃ on the centre", "what_changes": "the number of OSiH₃ groups on the centre", "about": "These values are gathered from the members' own records, and the series may have further members that aren't given here. A pair of members is compared in the methods that have both. The methods disagree on it if two put it in opposite orders, each by more than any stated margin, and it's otherwise too close to tell if one is within that margin. Signs are counted likewise. A percentage is null where the mean size is within the margin. Agreement between methods doesn't show that they're right.", "quantities": [{"quantity": "the free-energy barrier at 25 °C, in kJ/mol, as the largest rise from the separate reactants, their complex or an intermediate", "methods_and_checks": ["Each cluster is a free molecule, whose name gives the bond that breaks after a dash, or as atoms 1 and 2 of its SMILES, and one step's rate isn't a film's etch rate. The functionals' values are def2-TZVPD single points by PySCF 2.15.1, in SMD water unless another continuum is named, on B3LYP-D4's structures, which a learned potential proposed, and with B3LYP-D4's vibrations. Any CCSD(T) is Psi4 1.11's DLPNO, with MP2's correction to the basis limit and ωB97M-V's solvation. The separate reactants are the cluster alone, and the etchant with its waters, each at 1 mol/L but for water, which is pure. Every method's barrier is along the path whose top is the lowest found by ωB97M-V, though it may start from a minimum beside that path, and every method's highest free energy is on that same path, which needn't be the lowest by the other methods. These calculations missed their check against measurements. ωB97M-V's barriers are 13 kJ/mol (17%) off on average for molecules in water, and order 49 of 53 clearly different pairs rightly, but its differences are about as far off as the measured ones are large. Against films' etch rates it's 27 kJ/mol (30%) off for Si, Ge and their compounds, and 44 (54%) too low for metals' oxides. It orders only 24 of 35 clear pairs of films rightly, and wrongly makes nitride faster than silica in dilute HF, and Ge slower than Si in H₂O₂.", "The etchant's parts start together, and the cost of bringing them together from a dilute bath is left out."], "members": [{"member": "SiH(SiH₃)₂–SiH₃", "note": "Associative. Its zero leaves out the coming together of HF₂⁻ and NH₄⁺ from a dilute bath, whose free energy is +11 kJ/mol by ωB97M-V at 1 mol/L, from three waters round each.", "ωB97M-V": 122.9, "PBE0-D3(BJ)": 127.6, "r²SCAN-D4": 120.6, "LC-ωPBE-D3(BJ)": 134.2, "ωB97M-V in C-PCM": 131.5}, {"member": "SiH(OSiH₃)(SiH₃)–SiH₃", "note": "Associative. Its zero leaves out the coming together of HF₂⁻ and NH₄⁺ from a dilute bath, whose free energy is +11 kJ/mol by ωB97M-V at 1 mol/L, from three waters round each. Its record lists a doubt.", "ωB97M-V": 79.9, "PBE0-D3(BJ)": 86.5, "r²SCAN-D4": 82.9, "LC-ωPBE-D3(BJ)": 96.5, "ωB97M-V in C-PCM": 87.9}, {"member": "SiH(OSiH₃)₂–SiH₃", "note": "Associative. Its zero leaves out the coming together of HF₂⁻ and NH₄⁺ from a dilute bath, whose free energy is +11 kJ/mol by ωB97M-V at 1 mol/L, from three waters round each. Its record lists a doubt.", "ωB97M-V": 72.9, "PBE0-D3(BJ)": 78.8, "r²SCAN-D4": 71.6, "LC-ωPBE-D3(BJ)": 87.8, "ωB97M-V in C-PCM": 81.0}], "agreement": {"margin": 4.0, "all methods": {"on_each_member's_sign": {"agree": 3, "disagree": 0}, "on_each_pair's_order": {"agree": 3, "disagree": 0}}, "PBE0-D3(BJ) against ωB97M-V": {"on_each_member's_sign": {"agree": 3, "disagree": 0}, "on_each_pair's_order": {"agree": 3, "disagree": 0}, "mean_difference": 5.73, "mean_absolute_difference_as_percent_of_the_mean_size": 6.2, "mean_absolute_difference_in_changes_between_members_as_percent_of_their_mean_size": 3.8}, "r²SCAN-D4 against ωB97M-V": {"on_each_member's_sign": {"agree": 3, "disagree": 0}, "on_each_pair's_order": {"agree": 3, "disagree": 0}, "mean_difference": -0.2, "mean_absolute_difference_as_percent_of_the_mean_size": 2.4, "mean_absolute_difference_in_changes_between_members_as_percent_of_their_mean_size": 10.6}, "LC-ωPBE-D3(BJ) against ωB97M-V": {"on_each_member's_sign": {"agree": 3, "disagree": 0}, "on_each_pair's_order": {"agree": 3, "disagree": 0}, "mean_difference": 14.3, "mean_absolute_difference_as_percent_of_the_mean_size": 15.5, "mean_absolute_difference_in_changes_between_members_as_percent_of_their_mean_size": 10.6}, "ωB97M-V in C-PCM against ωB97M-V": {"on_each_member's_sign": {"agree": 3, "disagree": 0}, "on_each_pair's_order": {"agree": 3, "disagree": 0}, "mean_difference": 8.23, "mean_absolute_difference_as_percent_of_the_mean_size": 9.0, "mean_absolute_difference_in_changes_between_members_as_percent_of_their_mean_size": 1.2}}}, {"quantity": "the path's highest free energy above the separate reactants at 25 °C, in kJ/mol", "methods_and_checks": ["Each cluster is a free molecule, whose name gives the bond that breaks after a dash, or as atoms 1 and 2 of its SMILES, and one step's rate isn't a film's etch rate. The functionals' values are def2-TZVPD single points by PySCF 2.15.1, in SMD water unless another continuum is named, on B3LYP-D4's structures, which a learned potential proposed, and with B3LYP-D4's vibrations. Any CCSD(T) is Psi4 1.11's DLPNO, with MP2's correction to the basis limit and ωB97M-V's solvation. The separate reactants are the cluster alone, and the etchant with its waters, each at 1 mol/L but for water, which is pure. Every method's barrier is along the path whose top is the lowest found by ωB97M-V, though it may start from a minimum beside that path, and every method's highest free energy is on that same path, which needn't be the lowest by the other methods. These calculations missed their check against measurements. ωB97M-V's barriers are 13 kJ/mol (17%) off on average for molecules in water, and order 49 of 53 clearly different pairs rightly, but its differences are about as far off as the measured ones are large. Against films' etch rates it's 27 kJ/mol (30%) off for Si, Ge and their compounds, and 44 (54%) too low for metals' oxides. It orders only 24 of 35 clear pairs of films rightly, and wrongly makes nitride faster than silica in dilute HF, and Ge slower than Si in H₂O₂.", "The etchant's parts start together, and the cost of bringing them together from a dilute bath is left out."], "members": [{"member": "SiH(SiH₃)₂–SiH₃", "ωB97M-V": 122.9, "PBE0-D3(BJ)": 127.6, "r²SCAN-D4": 120.6, "LC-ωPBE-D3(BJ)": 134.2, "ωB97M-V in C-PCM": 131.5}, {"member": "SiH(OSiH₃)(SiH₃)–SiH₃", "ωB97M-V": 79.9, "PBE0-D3(BJ)": 86.5, "r²SCAN-D4": 82.9, "LC-ωPBE-D3(BJ)": 96.5, "ωB97M-V in C-PCM": 87.9}, {"member": "SiH(OSiH₃)₂–SiH₃", "ωB97M-V": 72.9, "PBE0-D3(BJ)": 78.8, "r²SCAN-D4": 71.6, "LC-ωPBE-D3(BJ)": 87.8, "ωB97M-V in C-PCM": 81.0}], "agreement": {"margin": 4.0, "all methods": {"on_each_member's_sign": {"agree": 3, "disagree": 0}, "on_each_pair's_order": {"agree": 3, "disagree": 0}}, "PBE0-D3(BJ) against ωB97M-V": {"on_each_member's_sign": {"agree": 3, "disagree": 0}, "on_each_pair's_order": {"agree": 3, "disagree": 0}, "mean_difference": 5.73, "mean_absolute_difference_as_percent_of_the_mean_size": 6.2, "mean_absolute_difference_in_changes_between_members_as_percent_of_their_mean_size": 3.8}, "r²SCAN-D4 against ωB97M-V": {"on_each_member's_sign": {"agree": 3, "disagree": 0}, "on_each_pair's_order": {"agree": 3, "disagree": 0}, "mean_difference": -0.2, "mean_absolute_difference_as_percent_of_the_mean_size": 2.4, "mean_absolute_difference_in_changes_between_members_as_percent_of_their_mean_size": 10.6}, "LC-ωPBE-D3(BJ) against ωB97M-V": {"on_each_member's_sign": {"agree": 3, "disagree": 0}, "on_each_pair's_order": {"agree": 3, "disagree": 0}, "mean_difference": 14.3, "mean_absolute_difference_as_percent_of_the_mean_size": 15.5, "mean_absolute_difference_in_changes_between_members_as_percent_of_their_mean_size": 10.6}, "ωB97M-V in C-PCM against ωB97M-V": {"on_each_member's_sign": {"agree": 3, "disagree": 0}, "on_each_pair's_order": {"agree": 3, "disagree": 0}, "mean_difference": 8.23, "mean_absolute_difference_as_percent_of_the_mean_size": 9.0, "mean_absolute_difference_in_changes_between_members_as_percent_of_their_mean_size": 1.2}}}]}